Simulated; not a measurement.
{"material": "Fm-3m PbSe(111) on Pnma SrH₂(001)", "family": "junctions of semiconductors and insulators", "design": {"substrate": "SrH2", "film": "PbSe", "fit": 1}, "method": "One abrupt interface between two stoichiometric slabs in vacuum, at 0 K, with the film strained to the substrate. Indices are on the axes of each space group's standard setting. Each crystal was relaxed beforehand in r²SCAN+rVV10 in VASP. The learned potential PET-MAD ranked its faces and endings, and with D3 chose the arrangement, and but for magnetic metals and some other magnets set the film's thinning and inner displacements and each slab's far face, which DFT holds as they are. r²SCAN+rVV10 in our DFT code (PAW, 480 eV, dipole correction) relaxed up to 6 Å on each side of the interface, and the same atoms of each slab alone, for up to three pairs of endings. The values are those of the pair with the highest work of separation less the cost of its two cuts, which is the potential's less what the bare slabs gain in DFT. Band edges are those of the unstrained bulk crystals in HSE06, plus any spin–orbit shift, lined up by the atoms' potentials in each slab's middle, and followed to the interface along any field there. The spin–orbit shifts of PbSe are HSE06's own, on that build. They're how far the whole zone's edges move, against the mean potential, when the coupling is turned on. The spin–orbit shifts of SrH₂ are from r²SCAN in VASP.", "check_against_measurements": {"summary": "The valence offsets were compared with published measurements on 103 pairs, whatever face was measured, and the conduction offsets on 40, many of them derived from measured gaps. They were 0.91 and 0.93 eV off (root mean square). Half of the valence offsets were within 0.38 eV, but 19 missed by over 1 eV, and the worst by 3.9 eV. Sorted afterwards, those with a face that is said to be made neutral by a partly filled plane, or with a warning of a field, did no better than predicting no change, and those with a gap of over 6 eV were about 1.2 eV off. The work and the dipole are unchecked. About a fifth of the library was added after this comparison: most of its magnets, ordered alloys and semimetals, every crystal of over 24 atoms, and those with Pr, Nd or a noble gas.", "properties": {"valence offset": {"bar": "missed, with a mean error in a change of 0.92 eV, against a bar of 0.35 and 1.76 for predicting no change", "least_change_taken_as_resolved": "0.95 eV"}, "conduction offset": {"bar": "missed, with a mean error in a change of 0.70 eV, against a bar of 0.35 and 1.42 for predicting no change", "least_change_taken_as_resolved": "0.95 eV"}}}, "known_limit": "Our DFT code often warns that a k-mesh, which is shifted off Γ, lacks the crystal's symmetry. For 107 bulk crystals with that warning, the HSE06 gaps were within 0.1 eV of VASP's. Its effect on the slabs is untested.", "warnings": ["Nothing tests how far the two crystals would react in time, or whether this interface could be grown. Other faces, endings or oxygen contents can give very different values."], "caution": "Some of these results are doubtful; see the notes after them.", "substrate": {"formula": "SrH2", "space_group": "Pnma", "lattice_lengths_A": [6.319, 3.831, 7.287], "face": "(001)", "cells_in_the_ending": 1, "outer_planes_before_relaxing": "H, Sr at 0.5 Å, H at 0.8 Å, H at 1.8 Å", "on_the_relaxed_bare_face": "each element's outermost atom lies at a depth of 0.0 Å for H and 0.4 Å for Sr", "hse06_gap_eV": 4.14, "r2scan_rvv10_gap_without_spin_orbit_coupling_eV": 3.66, "spin_orbit_coupling_included": true, "bare_ionisation_energy_eV": 5.0, "bare_electron_affinity_eV": 0.85}, "film": {"formula": "PbSe", "space_group": "Fm-3m", "lattice_lengths_A": [6.145, 6.145, 6.145], "face": "(111)", "cells_in_the_ending": 2, "outer_planes_before_relaxing": "Pb, Se₂ at 1.8 Å", "on_the_relaxed_bare_face": "each element's outermost atom lies at a depth of 0.0 Å for Pb and 1.3 Å for Se", "note": "The lattice lengths are the unstrained crystal's, and the bare levels the strained film's.", "hse06_gap_eV": 0.15, "r2scan_rvv10_gap_without_spin_orbit_coupling_eV": 0.57, "spin_orbit_coupling_included": true, "bare_ionisation_energy_eV": 4.09, "bare_electron_affinity_eV": 3.93}, "fit": "6 cells of PbSe(111) on 4 of SrH₂(001), with [11-2] along [010], in 96.8 Å² and 204 atoms; the film is strained by +1.8% and −3.0% in the plane and +1.0% along its normal", "values": {"valence_offset_eV": 1.9, "conduction_offset_eV": -2.09, "work_of_separation_J_per_m2": 0.44, "shortest_distance_across_A": 2.17, "interface_dipole_eV": 0.99, "alignment": "straddling (type I), with the lower conduction edge in PbSe and the higher valence edge in PbSe"}, "standard_errors": {}, "definitions": {"valence_offset_eV": "The film's valence edge less the substrate's.", "conduction_offset_eV": "The film's conduction edge less the substrate's.", "work_of_separation_J_per_m2": "The energy to part the interface into two relaxed slabs, with the film still strained.", "shortest_distance_across_A": "The shortest distance between an atom of the substrate and one of the film.", "interface_dipole_eV": "How far joining raises the film's levels against the substrate's, from where a common vacuum level puts them."}, "search": ["the learned potential PET-MAD, with D3's dispersion, relaxed 32 placings, and has a work of separation of 0.44 J/m² for this one", "SrH₂ ends, before relaxing and in one cell of its face, in H, Sr at 0.5 Å, H at 0.8 Å, H at 1.8 Å", "PbSe(111) is made neutral by a partly filled outer plane, and ends, before relaxing and in 2 cells of its face, in Pb, Se₂ at 1.8 Å"], "other_endings": [], "bonding": "shortest distance across 2.17 Å (Pb–H, the film's atom first); contacts within 1.17 times their covalent radii and 0.7 Å of both atoms' shortest: Se–Sr 3.1 per nm² at 3.14–3.62 Å, Pb–Sr 2.1 per nm² at 3.21–3.40 Å", "structure": {"cell_A": [[7.663, 0.0, 0.0], [0.0, 12.638, 0.0], [0.0, 0.0, 56.0]], "symbols": "H Sr H H Sr H H Sr H H Sr H H Sr H H Sr H H Sr H H Sr H H Sr H H Sr H H Sr H H Sr H H Sr H H Sr H H Sr H H Sr H H Sr H H Sr H H Sr H H Sr H H Sr H H Sr H H Sr H H Sr H H Sr H H Sr H H Sr H H Sr H H Sr H H Sr H H Sr H H Sr H H Sr H H Sr H H Sr H H Sr H H Sr H H Sr H H Sr H H Sr H Pb Se Se Pb Pb Se Se Pb Pb Se Se Pb Pb Se Se Pb Pb Se Se Pb Pb Se Se Pb Pb Se Se Pb Pb Se Se Pb Pb Se Se Pb Pb Se Se Pb Pb Se Se Pb Pb Se Se Pb Pb Se Se Pb Pb Se Se Pb Pb Se Se Pb Pb Se Se Pb Pb Se Se Pb Pb Se Se Pb Pb Se Se Pb Pb Se Se Pb Pb Se Se Pb", "substrate_atoms": 120, "positions_from_the_learned_potential_A": [[0.97, 12.43, 6.57], [2.88, 4.75, 6.97], [2.87, 2.34, 7.02], [0.96, 4.01, 8.21], [0.96, 1.61, 8.36], [2.87, 6.15, 8.99], [2.87, 3.0, 9.99], [0.96, 4.8, 10.46], [0.96, 0.93, 10.74], [2.87, 5.4, 11.76], [2.87, 1.51, 12.06], [0.96, 3.33, 12.54], [0.96, 0.17, 13.59], [2.87, 4.67, 14.06], [2.87, 2.24, 14.37], [0.96, 4.08, 15.4], [0.96, 1.65, 15.7], [2.87, 6.15, 16.18], [2.87, 2.99, 17.23], [0.96, 4.81, 17.71], [0.96, 0.92, 18.01], [2.87, 5.38, 19.06], [2.89, 1.53, 19.31], [0.92, 3.28, 19.82], [0.93, 0.13, 20.68], [2.89, 4.73, 21.44], [2.94, 2.32, 21.59], [0.92, 3.93, 22.71], [1.03, 1.47, 22.68], [2.81, 6.52, 23.04], [0.97, 6.11, 6.57], [2.88, 11.07, 6.97], [2.87, 8.66, 7.02], [0.96, 10.33, 8.21], [0.96, 7.93, 8.36], [2.87, 12.47, 8.99], [2.87, 9.32, 9.99], [0.96, 11.12, 10.46], [0.96, 7.24, 10.74], [2.87, 11.72, 11.76], [2.87, 7.83, 12.06], [0.96, 9.65, 12.54], [0.96, 6.49, 13.59], [2.87, 10.99, 14.06], [2.87, 8.56, 14.37], [0.96, 10.4, 15.4], [0.96, 7.97, 15.7], [2.87, 12.47, 16.18], [2.87, 9.31, 17.23], [0.96, 11.12, 17.71], [0.96, 7.24, 18.01], [2.88, 11.72, 19.02], [2.88, 7.83, 19.36], [0.93, 9.63, 19.82], [0.92, 6.52, 20.78], [2.93, 11.03, 21.34], [2.94, 8.68, 21.66], [0.93, 10.46, 22.65], [0.97, 7.99, 22.83], [2.89, 0.12, 22.99], [4.8, 12.43, 6.57], [6.71, 4.75, 6.97], [6.71, 2.34, 7.02], [4.79, 4.01, 8.21], [4.79, 1.61, 8.36], [6.7, 6.15, 8.99], [6.7, 3.0, 9.99], [4.79, 4.8, 10.46], [4.79, 0.93, 10.74], [6.7, 5.4, 11.76], [6.7, 1.51, 12.06], [4.79, 3.33, 12.54], [4.79, 0.17, 13.59], [6.7, 4.67, 14.06], [6.7, 2.24, 14.37], [4.79, 4.08, 15.4], [4.79, 1.65, 15.7], [6.7, 6.15, 16.18], [6.7, 2.99, 17.23], [4.79, 4.81, 17.71], [4.79, 0.92, 18.01], [6.7, 5.39, 19.02], [6.69, 1.51, 19.3], [4.83, 3.33, 19.76], [4.83, 0.15, 20.79], [6.7, 4.63, 21.33], [6.67, 2.15, 21.63], [4.85, 4.0, 22.76], [4.75, 1.54, 22.96], [6.68, 6.51, 23.03], [4.8, 6.11, 6.57], [6.71, 11.07, 6.97], [6.71, 8.66, 7.02], [4.79, 10.33, 8.21], [4.79, 7.93, 8.36], [6.7, 12.47, 8.99], [6.7, 9.32, 9.99], [4.79, 11.12, 10.46], [4.79, 7.24, 10.74], [6.7, 11.72, 11.76], [6.7, 7.83, 12.06], [4.79, 9.65, 12.54], [4.79, 6.49, 13.59], [6.7, 10.99, 14.06], [6.7, 8.56, 14.37], [4.79, 10.4, 15.4], [4.79, 7.97, 15.7], [6.7, 12.47, 16.18], [6.7, 9.31, 17.23], [4.79, 11.12, 17.71], [4.79, 7.24, 18.01], [6.7, 11.73, 18.97], [6.69, 7.81, 19.37], [4.81, 9.68, 19.76], [4.8, 6.52, 20.85], [6.68, 10.98, 21.22], [6.63, 8.64, 21.67], [4.88, 10.36, 22.76], [4.72, 7.9, 23.1], [6.65, 12.51, 23.32], [6.37, 3.82, 49.43], [0.98, 3.82, 47.86], [5.04, 5.92, 48.05], [3.58, 3.81, 46.08], [7.45, 5.92, 46.18], [6.02, 3.81, 44.28], [2.33, 5.92, 44.38], [0.91, 3.82, 42.54], [4.74, 5.92, 42.54], [3.47, 3.82, 40.75], [7.3, 5.92, 40.75], [6.02, 3.82, 38.95], [2.19, 5.92, 38.95], [0.91, 3.82, 37.16], [4.74, 5.92, 37.16], [3.47, 3.82, 35.37], [7.3, 5.92, 35.37], [6.02, 3.82, 33.58], [2.19, 5.92, 33.58], [0.91, 3.82, 31.79], [4.74, 5.92, 31.79], [3.33, 3.85, 30.0], [7.27, 5.95, 30.01], [5.84, 3.94, 28.31], [2.12, 6.1, 28.13], [0.86, 3.74, 26.87], [4.58, 6.05, 26.3], [6.99, 5.49, 24.98], [6.37, 8.03, 49.43], [0.98, 8.03, 47.86], [5.04, 10.13, 48.05], [3.58, 8.03, 46.08], [7.45, 10.13, 46.18], [6.02, 8.03, 44.28], [2.33, 10.13, 44.38], [0.91, 8.03, 42.54], [4.74, 10.13, 42.54], [3.47, 8.03, 40.75], [7.3, 10.13, 40.75], [6.02, 8.03, 38.95], [2.19, 10.13, 38.95], [0.91, 8.03, 37.16], [4.74, 10.13, 37.16], [3.47, 8.03, 35.37], [7.3, 10.13, 35.37], [6.02, 8.03, 33.58], [2.19, 10.13, 33.58], [0.91, 8.03, 31.79], [4.74, 10.13, 31.79], [3.4, 8.07, 29.94], [7.29, 10.16, 30.01], [5.88, 8.09, 27.91], [2.12, 10.13, 28.21], [0.58, 7.86, 25.96], [4.56, 10.16, 26.35], [6.79, 10.67, 24.62], [6.37, 12.24, 49.43], [0.98, 12.24, 47.86], [5.04, 1.71, 48.05], [3.58, 12.24, 46.08], [7.45, 1.71, 46.18], [6.02, 12.24, 44.28], [2.33, 1.71, 44.38], [0.91, 12.24, 42.54], [4.74, 1.71, 42.54], [3.47, 12.24, 40.75], [7.3, 1.71, 40.75], [6.02, 12.24, 38.95], [2.19, 1.71, 38.95], [0.91, 12.24, 37.16], [4.74, 1.71, 37.16], [3.47, 12.24, 35.37], [7.3, 1.71, 35.37], [6.02, 12.24, 33.58], [2.19, 1.71, 33.58], [0.91, 12.24, 31.79], [4.74, 1.71, 31.79], [3.39, 12.1, 30.0], [7.22, 1.71, 30.0], [5.85, 12.17, 28.15], [2.13, 1.69, 28.4], [0.71, 12.29, 26.34], [4.61, 1.72, 26.39], [7.1, 1.95, 25.41]], "relaxed_positions_A": [[0.97, 12.43, 6.57], [2.88, 4.75, 6.97], [2.87, 2.34, 7.02], [0.96, 4.01, 8.21], [0.96, 1.61, 8.36], [2.87, 6.15, 8.99], [2.87, 3.0, 9.99], [0.96, 4.8, 10.46], [0.96, 0.93, 10.74], [2.87, 5.4, 11.76], [2.87, 1.51, 12.06], [0.96, 3.33, 12.54], [0.96, 0.17, 13.59], [2.87, 4.67, 14.06], [2.87, 2.24, 14.37], [0.96, 4.08, 15.4], [0.96, 1.65, 15.7], [2.87, 6.15, 16.18], [2.87, 2.99, 17.23], [0.96, 4.81, 17.71], [0.96, 0.92, 18.01], [2.87, 5.38, 19.09], [2.89, 1.54, 19.32], [0.92, 3.27, 19.89], [0.92, 0.14, 20.71], [2.9, 4.75, 21.47], [2.95, 2.35, 21.62], [0.9, 4.0, 22.77], [1.04, 1.54, 22.68], [2.8, 6.52, 23.07], [0.97, 6.11, 6.57], [2.88, 11.07, 6.97], [2.87, 8.66, 7.02], [0.96, 10.33, 8.21], [0.96, 7.93, 8.36], [2.87, 12.47, 8.99], [2.87, 9.32, 9.99], [0.96, 11.12, 10.46], [0.96, 7.24, 10.74], [2.87, 11.72, 11.76], [2.87, 7.83, 12.06], [0.96, 9.65, 12.54], [0.96, 6.49, 13.59], [2.87, 10.99, 14.06], [2.87, 8.56, 14.37], [0.96, 10.4, 15.4], [0.96, 7.97, 15.7], [2.87, 12.47, 16.18], [2.87, 9.31, 17.23], [0.96, 11.12, 17.71], [0.96, 7.24, 18.01], [2.88, 11.72, 19.05], [2.89, 7.84, 19.38], [0.93, 9.63, 19.88], [0.92, 6.53, 20.81], [2.93, 11.04, 21.38], [2.95, 8.7, 21.71], [0.89, 10.48, 22.76], [0.97, 7.99, 22.86], [2.88, 0.13, 22.99], [4.8, 12.43, 6.57], [6.71, 4.75, 6.97], [6.71, 2.34, 7.02], [4.79, 4.01, 8.21], [4.79, 1.61, 8.36], [6.7, 6.15, 8.99], [6.7, 3.0, 9.99], [4.79, 4.8, 10.46], [4.79, 0.93, 10.74], [6.7, 5.4, 11.76], [6.7, 1.51, 12.06], [4.79, 3.33, 12.54], [4.79, 0.17, 13.59], [6.7, 4.67, 14.06], [6.7, 2.24, 14.37], [4.79, 4.08, 15.4], [4.79, 1.65, 15.7], [6.7, 6.15, 16.18], [6.7, 2.99, 17.23], [4.79, 4.81, 17.71], [4.79, 0.92, 18.01], [6.7, 5.39, 19.04], [6.69, 1.51, 19.3], [4.84, 3.33, 19.81], [4.83, 0.16, 20.82], [6.69, 4.64, 21.32], [6.66, 2.16, 21.66], [4.89, 4.03, 22.84], [4.74, 1.55, 23.0], [6.68, 6.51, 23.08], [4.8, 6.11, 6.57], [6.71, 11.07, 6.97], [6.71, 8.66, 7.02], [4.79, 10.33, 8.21], [4.79, 7.93, 8.36], [6.7, 12.47, 8.99], [6.7, 9.32, 9.99], [4.79, 11.12, 10.46], [4.79, 7.24, 10.74], [6.7, 11.72, 11.76], [6.7, 7.83, 12.06], [4.79, 9.65, 12.54], [4.79, 6.49, 13.59], [6.7, 10.99, 14.06], [6.7, 8.56, 14.37], [4.79, 10.4, 15.4], [4.79, 7.97, 15.7], [6.7, 12.47, 16.18], [6.7, 9.31, 17.23], [4.79, 11.12, 17.71], [4.79, 7.24, 18.01], [6.7, 11.73, 18.98], [6.69, 7.81, 19.37], [4.82, 9.69, 19.8], [4.8, 6.52, 20.88], [6.68, 10.97, 21.21], [6.62, 8.63, 21.72], [4.92, 10.39, 22.81], [4.7, 7.92, 23.21], [6.67, 12.48, 23.41], [6.36, 3.79, 49.38], [0.97, 3.79, 47.82], [5.02, 5.9, 48.0], [3.57, 3.79, 46.04], [7.44, 5.9, 46.14], [6.0, 3.79, 44.23], [2.32, 5.9, 44.34], [0.9, 3.79, 42.49], [4.73, 5.9, 42.49], [3.45, 3.79, 40.7], [7.28, 5.9, 40.7], [6.01, 3.79, 38.91], [2.17, 5.9, 38.91], [0.9, 3.79, 37.11], [4.73, 5.9, 37.11], [3.45, 3.79, 35.32], [7.28, 5.9, 35.32], [6.01, 3.79, 33.53], [2.17, 5.9, 33.53], [0.9, 3.79, 31.74], [4.73, 5.9, 31.74], [3.35, 3.82, 29.96], [7.24, 5.93, 29.98], [5.82, 3.93, 28.26], [2.08, 6.08, 28.1], [0.92, 3.71, 26.8], [4.54, 6.01, 26.27], [6.96, 5.41, 24.93], [6.36, 8.0, 49.38], [0.97, 8.01, 47.82], [5.02, 10.11, 48.0], [3.57, 8.0, 46.04], [7.44, 10.11, 46.14], [6.0, 8.0, 44.23], [2.32, 10.11, 44.34], [0.9, 8.01, 42.49], [4.73, 10.11, 42.49], [3.45, 8.01, 40.7], [7.28, 10.11, 40.7], [6.01, 8.01, 38.91], [2.17, 10.11, 38.91], [0.9, 8.01, 37.11], [4.73, 10.11, 37.11], [3.45, 8.01, 35.32], [7.28, 10.11, 35.32], [6.01, 8.01, 33.53], [2.17, 10.11, 33.53], [0.9, 8.01, 31.74], [4.73, 10.11, 31.74], [3.4, 8.03, 29.92], [7.27, 10.13, 29.96], [5.86, 8.06, 27.87], [2.13, 10.09, 28.19], [0.59, 7.79, 25.97], [4.52, 10.14, 26.31], [6.83, 10.66, 24.58], [6.36, 12.22, 49.38], [0.97, 12.22, 47.82], [5.02, 1.68, 48.0], [3.57, 12.22, 46.04], [7.44, 1.69, 46.14], [6.0, 12.22, 44.23], [2.32, 1.68, 44.34], [0.9, 12.22, 42.49], [4.73, 1.69, 42.49], [3.45, 12.22, 40.7], [7.28, 1.69, 40.7], [6.01, 12.22, 38.91], [2.17, 1.69, 38.91], [0.9, 12.22, 37.11], [4.73, 1.69, 37.11], [3.45, 12.22, 35.32], [7.28, 1.69, 35.32], [6.01, 12.22, 33.53], [2.17, 1.69, 33.53], [0.9, 12.22, 31.74], [4.73, 1.69, 31.74], [3.38, 12.08, 29.97], [7.19, 1.69, 29.98], [5.83, 12.13, 28.14], [2.12, 1.66, 28.38], [0.73, 12.27, 26.35], [4.57, 1.71, 26.39], [7.08, 1.89, 25.44]], "largest_force_eV_per_A": 0.071}, "notes_on_the_results": {"warnings": ["PbSe's bare levels, and so the dipole, are those of its partly filled plane, and may be far from a real surface's. So may the line-up, where the crystals hardly bond.", "Spin–orbit coupling may close or invert PbSe's gap, so its edges may be out by a few tenths of an eV.", "The comparison with measurements had no search of the whole zone, and took every spin–orbit shift from r²SCAN, so it doesn't test how the edges of SrH₂ and PbSe are found here."]}, "run_times": ["structure search with the learned potential PET-MAD and D3 (204 atoms): 341 s on 16 vCPUs (AMD EPYC).", "r²SCAN+rVV10 potentials and edges of a bulk crystal in our DFT code, 2 runs (2 to 12 atoms): 4 to 6 s each on 16 vCPUs (AMD EPYC, Intel Xeon).", "HSE06 band edges of a bulk crystal in our DFT code, 2 runs (2 to 12 atoms): 5 to 6 s each on 16 vCPUs (AMD EPYC).", "r²SCAN+rVV10 relaxation of a slab in our DFT code, 3 runs (84 to 204 atoms): 66 to 627 s each on 16 vCPUs (Intel Xeon).", "r²SCAN+rVV10 single point of a slab in our DFT code, 3 runs (84 to 204 atoms): 50 to 311 s each on 16 vCPUs (Intel Xeon).", "HSE06 band edges of SrH₂, at listed points and over the zone, in our DFT code (12 atoms): 14 s on 16 vCPUs (AMD EPYC).", "HSE06 band edges of PbSe, at listed points and over the zone, in our DFT code (2 atoms): 9 s on 16 vCPUs (Intel Xeon).", "HSE06 band edges of PbSe over the zone, without and with spin–orbit coupling, each started from r²SCAN, in our DFT code (2 atoms): 41 s on 16 vCPUs (Intel Xeon)."]}